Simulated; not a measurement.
{"formula": "La3ScS6", "space_group": "Pnnm", "property": "phonon spectrum", "method": {"name": "harmonic phonons by finite displacements in r²SCAN", "program": "The DFT code for the forces and phonopy 4.13 for the interpolation, with our own scripts for the force constants and sums", "known_error": "In our tests of r²SCAN on insulators without moments, the highest optical frequency at Γ, without any longitudinal shift, was typically 1.3% from the measured one (91 crystals) and the entropy at 298 K 1.2% (62), with nine in ten within about 6 and 4%, but one soft polar mode was 30% too low."}, "notes": ["The force constants are from frozen waves at 8 distinct wavevectors, on a superlattice that is at least 8 Å across.", "The LO–TO splitting is from Born charges and ε∞ found by perturbation theory with r²SCAN.", "The optical frequencies at Γ are without the shift of the longitudinal modes.", "On a superlattice under 10 Å across the displacements may be off by 5% or more, since it has few of the long waves on which they rest.", "The sums over the modes are given whether or not the crystal survives to each temperature, and leave out anharmonicity and thermal expansion.", "An instability between the calculated wavevectors could be missed, as could a weak one to a uniform strain.", "The Debye temperature is that of a Debye spectrum with the same mean frequency, and can lie far from the usual one, which rests on the sound waves.", "The dispersion's lines are in the reciprocal axes of the conventional cell, and run from Γ up to the wave that doubles the primitive cell. A point with * is interpolated, which is least sure for the lowest branches, and can make a real mode imaginary. At ζ = 0 the longitudinal modes have their shift for that direction. On a superlattice under 10 Å across, a low mode with * can be off by half or more, as one was in our test of HfVGe. Only the lowest and the highest modes are listed, and … stands for the rest.", "Wavevectors q are in the reciprocal axes of the conventional cell."], "caution": "The crystal's structure or ground state is in some doubt; see the notes after the results.", "structure": {"cell": {"a": 14.071, "b": 16.805, "c": 4.009}, "sites": [["La", "4g", 0.2466, 0.1012, 0], ["La", "4g", 0.3177, 0.8511, 0], ["La", "4g", 0.453, 0.2834, 0], ["Sc", "2a", 0, 0, 0], ["Sc", "2c", 0, 0.5, 0], ["S", "4g", 0.1046, 0.2468, 0], ["S", "4g", 0.1221, 0.894, 0], ["S", "4g", 0.1818, 0.4794, 0], ["S", "4g", 0.1851, 0.7111, 0], ["S", "4g", 0.4118, 0.5741, 0], ["S", "4g", 0.4791, 0.1008, 0]], "relaxed_in": "r²SCAN", "starting_structure": "a guess, made by putting other elements into another crystal's structure, and relaxing or resizing it with learned potentials"}, "values": {"has_imaginary_modes": false, "highest_frequency_cm-1": 396, "optical_frequencies_at_gamma_cm-1": [44, 50, 54, 56, 56, 57, 63, 64, 65, 71, 71, 72, 72, 72, 76, 77, 78, 82, 85, 87, 89, 89, 91, 91, 101, 104, 106, 107, 107, 109, 115, 117, 120, 126, 126, 133, 135, 137, 148, 155, 155, 159, 159, 161, 164, 164, 169, 169, 169, 171, 175, 175, 175, 177, 183, 188, 189, 191, 195, 195, 197, 197, 198, 198, 199, 199, 199, 202, 203, 204, 206, 206, 207, 207, 209, 214, 214, 214, 215, 216, 216, 222, 224, 225, 225, 233, 233, 234, 234, 234, 241, 242, 242, 243, 248, 250, 257, 259, 262, 264, 269, 281, 281, 288, 292, 293, 294, 295, 299, 300, 312, 322, 323, 355, 357, 378, 384], "highest_longitudinal_frequency_at_gamma_cm-1": 396, "frequencies_at_zone_boundary_cm-1": {"q = (0, 1/2, 0)": [27, 27, 30, 30, 49, 49, 58, 58, 60, 60, 65, 65, 68, 68, 68, 68, 75, 75, 81, 81, 82, 82, 84, 84, 90, 90, 98, 98, 107, 107, 109, 109, 110, 110, 118, 118, 127, 127, 136, 136, 143, 143, 158, 158, 159, 159, 161, 161, 169, 169, 169, 169, 172, 172, 180, 180, 182, 182, 186, 186, 192, 192, 197, 197, 198, 198, 199, 199, 200, 200, 204, 204, 207, 207, 207, 207, 209, 209, 213, 213, 216, 216, 218, 218, 223, 223, 228, 228, 233, 233, 234, 234, 238, 238, 249, 249, 249, 249, 252, 252, 262, 262, 270, 270, 282, 282, 290, 290, 293, 293, 298, 298, 316, 316, 328, 328, 356, 356, 386, 386], "q = (1/2, 0, 0)": [30, 30, 33, 33, 49, 49, 56, 56, 60, 60, 63, 63, 65, 65, 71, 71, 76, 76, 82, 82, 84, 84, 86, 86, 90, 90, 95, 95, 105, 105, 107, 107, 113, 113, 121, 121, 130, 130, 130, 130, 144, 144, 159, 159, 160, 160, 160, 160, 167, 167, 169, 169, 170, 170, 177, 177, 185, 185, 192, 192, 193, 193, 196, 196, 197, 197, 200, 200, 200, 200, 202, 202, 207, 207, 208, 208, 209, 209, 213, 213, 215, 215, 219, 219, 224, 224, 229, 229, 232, 232, 234, 234, 234, 234, 242, 242, 246, 246, 252, 252, 262, 262, 269, 269, 285, 285, 286, 286, 296, 296, 302, 302, 314, 314, 333, 333, 356, 356, 386, 386], "q = (1/2, 1/2, 0)": [35, 35, 40, 40, 43, 43, 44, 44, 67, 67, 67, 67, 73, 73, 74, 74, 78, 78, 78, 78, 79, 79, 82, 82, 90, 90, 90, 90, 95, 95, 107, 107, 118, 118, 123, 123, 128, 128, 138, 138, 140, 140, 158, 158, 159, 159, 159, 159, 169, 169, 169, 169, 176, 176, 181, 181, 181, 181, 184, 184, 193, 193, 196, 196, 198, 198, 200, 200, 201, 201, 202, 202, 207, 207, 209, 209, 213, 213, 213, 213, 216, 216, 217, 217, 226, 226, 227, 227, 232, 232, 234, 234, 234, 234, 243, 243, 253, 253, 256, 256, 256, 256, 261, 261, 281, 281, 292, 292, 298, 298, 303, 303, 312, 312, 334, 334, 358, 358, 383, 383], "q = (0, 1/2, 1/2)": [70, 70, 74, 74, 78, 78, 79, 79, 86, 86, 86, 86, 91, 91, 92, 92, 94, 94, 98, 98, 107, 107, 111, 111, 116, 116, 127, 127, 128, 128, 132, 132, 137, 137, 148, 148, 152, 152, 160, 160, 163, 163, 168, 168, 171, 171, 175, 175, 178, 178, 179, 179, 180, 180, 182, 182, 186, 186, 186, 186, 189, 189, 197, 197, 198, 198, 205, 205, 206, 206, 208, 208, 209, 209, 210, 210, 216, 216, 217, 217, 218, 218, 227, 227, 230, 230, 233, 233, 235, 235, 237, 237, 243, 243, 244, 244, 247, 247, 248, 248, 250, 250, 261, 261, 264, 264, 270, 270, 277, 277, 279, 279, 289, 289, 293, 293, 345, 345, 359, 359], "q = (1/2, 0, 1/2)": [70, 70, 75, 75, 78, 78, 79, 79, 83, 83, 87, 87, 90, 90, 93, 93, 95, 95, 99, 99, 103, 103, 113, 113, 114, 114, 123, 123, 131, 131, 135, 135, 140, 140, 144, 144, 155, 155, 159, 159, 163, 163, 169, 169, 169, 169, 171, 171, 178, 178, 180, 180, 183, 183, 183, 183, 184, 184, 187, 187, 192, 192, 196, 196, 199, 199, 200, 200, 208, 208, 210, 210, 210, 210, 210, 210, 214, 214, 216, 216, 218, 218, 222, 222, 233, 233, 234, 234, 235, 235, 238, 238, 240, 240, 242, 242, 245, 245, 250, 250, 253, 253, 259, 259, 263, 263, 273, 273, 278, 278, 283, 283, 288, 288, 290, 290, 345, 345, 359, 359], "q = (1/2, 1/2, 1/2)": [71, 71, 75, 75, 78, 78, 78, 78, 84, 84, 88, 88, 89, 89, 94, 94, 96, 96, 97, 97, 105, 105, 110, 110, 116, 116, 128, 128, 128, 128, 132, 132, 137, 137, 149, 149, 152, 152, 160, 160, 164, 164, 169, 169, 170, 170, 170, 170, 178, 178, 179, 179, 181, 181, 185, 185, 186, 186, 188, 188, 192, 192, 196, 196, 198, 198, 201, 201, 209, 209, 209, 209, 210, 210, 212, 212, 212, 212, 216, 216, 219, 219, 220, 220, 229, 229, 233, 233, 235, 235, 241, 241, 241, 241, 245, 245, 245, 245, 248, 248, 254, 254, 259, 259, 261, 261, 274, 274, 277, 277, 283, 283, 289, 289, 290, 290, 345, 345, 359, 359], "q = (0, 0, 1/2)": [71, 71, 74, 74, 78, 78, 79, 79, 85, 85, 87, 87, 88, 88, 91, 91, 98, 98, 98, 98, 106, 106, 111, 111, 116, 116, 123, 123, 132, 132, 135, 135, 135, 135, 148, 148, 152, 152, 159, 159, 162, 162, 169, 169, 171, 171, 175, 175, 177, 177, 180, 180, 181, 181, 182, 182, 185, 185, 186, 186, 188, 188, 197, 197, 199, 199, 205, 205, 205, 205, 207, 207, 209, 209, 210, 210, 216, 216, 217, 217, 221, 221, 226, 226, 233, 233, 233, 233, 235, 235, 236, 236, 241, 241, 243, 243, 246, 246, 249, 249, 250, 250, 262, 262, 264, 264, 270, 270, 277, 277, 278, 278, 290, 290, 293, 293, 345, 345, 359, 359]}, "dispersion_cm-1": {"(ζ, 0, 0)": {"ζ = 0": [0, 0, 0, 45, 50, 54, 56, 56, 57, 63, 64, 67, 71, 71, 72, 72, 72, "…", 338, 355, 357, 378, 396], "ζ = 1/4*": [16, 17, 30, 40, 47, 51, 53, 58, 58, 60, 60, 66, 68, 69, 72, "…", 337, 356, 356, 380, 393], "ζ = 1/2": [30, 30, 33, 33, 49, 49, 56, 56, 60, 60, 63, 63, 65, 65, 71, 71, 76, 76, 82, 82, 84, 84, 86, 86, 90, 90, 95, 95, 105, 105, "…", 302, 302, 314, 314, 333, 333, 356, 356, 386, 386]}, "(0, ζ, 0)": {"ζ = 0": [0, 0, 0, 44, 50, 54, 56, 56, 57, 63, 64, 65, 71, 71, 72, 72, 72, "…", 332, 355, 357, 384, 389], "ζ = 1/4*": [14, 15, 24, 41, 44, 48, 57, 60, 62, 64, 64, 66, 68, 69, 70, "…", 331, 355, 356, 384, 388], "ζ = 1/2": [27, 27, 30, 30, 49, 49, 58, 58, 60, 60, 65, 65, 68, 68, 68, 68, 75, 75, 81, 81, 82, 82, 84, 84, 90, 90, 98, 98, 107, 107, "…", 298, 298, 316, 316, 328, 328, 356, 356, 386, 386]}, "(0, 0, ζ)": {"ζ = 0": [0, 0, 0, 44, 50, 54, 56, 56, 57, 63, 64, 65, 71, 71, 72, 72, 72, "…", 324, 355, 357, 378, 384], "ζ = 1/4*": [56, 57, 65, 66, 68, 70, 70, 72, 74, 77, 79, 82, 88, 90, 91, 91, "…", 309, 349, 349, 364, 366], "ζ = 1/2": [71, 71, 74, 74, 78, 78, 79, 79, 85, 85, 87, 87, 88, 88, 91, 91, 98, 98, 98, 98, 106, 106, 111, 111, 116, 116, 123, 123, 132, 132, "…", 278, 278, 290, 290, 293, 293, 345, 345, 359, 359]}}, "density_of_states": {"bin_width_cm-1": 20, "percent_of_modes": [0, 1, 2, 7, 9, 6, 7, 4, 11, 10, 12, 10, 8, 6, 4, 1, 0, 2, 1, 0]}, "mean_frequency_cm-1": 184, "mean_frequency_by_element_cm-1": {"La": 112, "Sc": 200, "S": 218}, "debye_temperature_of_the_mean_frequency_K": 353, "widest_gap_cm-1": 7, "branch_groups": [{"branches": 116, "range_cm-1": [0, 338], "kinetic_energy_percent": {"S": 59, "La": 31}}, {"branches": 4, "range_cm-1": [345, 396], "kinetic_energy_percent": {"S": 79, "Sc": 19}}], "zero_point_energy_meV_per_atom": 34.3, "vibrational_free_energy_meV_per_atom": {"50 K": 34, "100 K": 31, "200 K": 14, "298 K": -14, "600 K": -141, "1000 K": -368}, "vibrational_entropy_J_per_K_mol_atoms": {"50 K": 2.8, "100 K": 9.7, "200 K": 22.4, "298 K": 31.3, "600 K": 48.1, "1000 K": 60.7}, "isochoric_heat_capacity_J_per_K_mol_atoms": {"50 K": 6.0, "100 K": 14.5, "200 K": 21.3, "298 K": 23.2, "600 K": 24.5, "1000 K": 24.8}, "isochoric_specific_heat_at_298_K_J_per_g_K": 0.354, "mean_on_site_force_constant_N_per_m": {"La": 121, "Sc": 122, "S": 96}, "rms_displacement_along_one_axis_at_298_K_Å": {"La": 0.083, "Sc": 0.09, "S": 0.089}, "rms_displacement_along_one_axis_at_0_K_Å": {"La": 0.036, "Sc": 0.048, "S": 0.052}, "rms_displacement_by_axis_at_298_K_Å": {"La": {"a": 0.087, "b": 0.088, "c": 0.074}, "Sc": {"a": 0.083, "b": 0.09, "c": 0.097}, "S": {"a": 0.089, "b": 0.089, "c": 0.088}}}, "ground_state": {"method": "r²SCAN", "program": "dft", "energy_above_hull_meV_per_atom": 2, "magnetic_order": "none"}, "notes_on_the_results": {"notes": ["The zone's boundary is listed only where a wave doubles the cell. The softest mode there has 67% of its kinetic energy on La and 27% on S, and moves the atoms mostly along a.", "The remaining notes are on the crystal's structure and ground state.", "Learned potentials relaxed some other structures of this formula and put them higher, and DFT didn't calculate them, so one may still be lower.", "At its size, the gap in r²SCAN is typically 20 to 40% too narrow, by our tests, and can be under half the real one."]}, "run_times": {"this_property": ["r²SCAN single point, 169 runs: from 33 s (40 atoms, 64 k-points) to 5.7 min (80 atoms, 32 k-points) on 16 vCPUs, summing to 6.6 h.", "r²SCAN DFPT permittivity and Born charges with their ground state (40 atoms, 28 k-points, further k-points of its own for the field's response): 3.0 min on 16 vCPUs (AMD EPYC).", "phonopy, phonon spectrum and thermal properties from given force constants (40 atoms): 8 s on 4 vCPUs (AMD EPYC).", "phonopy, phonon density of states from given force constants (40 atoms): 4 s on 4 vCPUs (AMD EPYC).", "phonopy, phonon dispersion from given force constants (40 atoms): 2 s on 4 vCPUs (AMD EPYC).", "Together these used 107 vCPU-hours."]}}